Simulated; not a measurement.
{"series": "Adsorption of SiHMe3 on α-Al₂O₃(0001)", "what_changes": "how the surface is ended", "about": "These values are gathered from the members' own records, and the series may have further members that aren't given here. A pair of members is compared in the methods that have both. The methods disagree on it if two put it in opposite orders, each by more than any stated margin, and it's otherwise too close to tell if one is within that margin. Signs are counted likewise. A percentage is null where the mean size is within the margin. Agreement between methods doesn't show that they're right.", "quantities": [{"quantity": "adsorption energy, in eV", "methods_and_checks": ["Plane-wave PAW DFT, with one adsorbate in a periodic slab's cell. A learned potential proposed the poses, r²SCAN+rVV10 relaxed the best, and the other functionals took its lowest structure, which they relaxed again on metals and left as it was elsewhere, so another form may be lower in them. Each value is for the lowest structure found in which the adsorbate stays whole, counted from the clean slab and the free adsorbate, and is negative for binding. A member that reacted in every start, or in effect in its lowest structure, is missing. Reactions weren't searched for and no barrier was calculated, so a member with no remark on a lower product may be only metastable too. Members can also differ in their cell, as each one's coverage shows, and unlike surfaces in their slab's thickness and in how fully they're ended."], "members": [{"member": "bare α-Al₂O₃(0001)", "note": "0.7 per nm²; H bonded to the surface's Al at 1.79 Å; the search also met a lower product of a reaction, at -1.24 eV in r²SCAN+rVV10; its class is unchecked against measurements", "r²SCAN+rVV10": -0.98, "rev-vdW-DF2": -0.88, "RPBE-D3": -0.96, "HSE06-D3": -1.14, "ωB97M-V": -0.97}, {"member": "fluorinated α-Al₂O₃(0001), with 15.3 bridging F per nm²", "note": "0.7 per nm²; no bond to the surface; its class is unchecked against measurements", "r²SCAN+rVV10": -0.27, "rev-vdW-DF2": -0.25, "RPBE-D3": -0.3, "HSE06-D3": -0.37, "ωB97M-V": -0.31}, {"member": "hydroxylated α-Al₂O₃(0001), with 15.3 bridging OH per nm²", "note": "0.7 per nm²; no bond to the surface; its class is unchecked against measurements", "r²SCAN+rVV10": -0.43, "rev-vdW-DF2": -0.39, "RPBE-D3": -0.48, "HSE06-D3": -0.52, "ωB97M-V": -0.46}], "agreement": {"margin": 0.05, "all methods": {"on_each_member's_sign": {"agree": 3, "disagree": 0}, "on_each_pair's_order": {"agree": 3, "disagree": 0}}, "rev-vdW-DF2 against r²SCAN+rVV10": {"on_each_member's_sign": {"agree": 3, "disagree": 0}, "on_each_pair's_order": {"agree": 3, "disagree": 0}, "mean_difference": 0.0533, "mean_absolute_difference_as_percent_of_the_mean_size": 9.5, "mean_absolute_difference_in_changes_between_members_as_percent_of_their_mean_size": 11.3}, "RPBE-D3 against r²SCAN+rVV10": {"on_each_member's_sign": {"agree": 3, "disagree": 0}, "on_each_pair's_order": {"agree": 3, "disagree": 0}, "mean_difference": -0.02, "mean_absolute_difference_as_percent_of_the_mean_size": 6.0, "mean_absolute_difference_in_changes_between_members_as_percent_of_their_mean_size": 9.9}, "HSE06-D3 against r²SCAN+rVV10": {"on_each_member's_sign": {"agree": 3, "disagree": 0}, "on_each_pair's_order": {"agree": 3, "disagree": 0}, "mean_difference": -0.117, "mean_absolute_difference_as_percent_of_the_mean_size": 20.8, "mean_absolute_difference_in_changes_between_members_as_percent_of_their_mean_size": 9.9}, "ωB97M-V against r²SCAN+rVV10": {"on_each_member's_sign": {"agree": 3, "disagree": 0}, "on_each_pair's_order": {"agree": 3, "disagree": 0}, "mean_difference": -0.02, "mean_absolute_difference_as_percent_of_the_mean_size": 4.8, "mean_absolute_difference_in_changes_between_members_as_percent_of_their_mean_size": 7.0}}}]}